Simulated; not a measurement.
{"film": "amorphous In–Ga–Zn oxide (In:Ga:Zn = 5:1:3)", "defect": "an added N₂ molecule", "series": "N₂ molecules in amorphous In–Ga–Zn oxide (In:Ga:Zn = 5:1:3), from site to site", "method": "Plane-wave PAW DFT in our DFT code, at the one k-point (¼, ¼, ¼) and at the film's own fixed lattice. r²SCAN found the structures, with the middle of a smooth cutoff at 330 eV in the searches and then at 540 eV. HSE06, DD-PBE0 and HISS are single points at those structures, at 510 eV. DD-PBE0 has 1/ε∞ = 0.255 of exact exchange, by the film's calculated ε∞, and HISS is a double range-separated hybrid. An even number of electrons was relaxed without spin, and then tested for a lower magnetic state in r²SCAN, but not in the hybrids. \"HSE06, relaxed\" is no single point, but has each structure converged again in HSE06. At each charge DFT relaxed starting structures about the site. Where a first round of those gave a form of the wanted sort, with an even number of electrons, a learned potential proposed more. The lowest form of that sort was taken, which needn't be the lowest in the cell. Where hops were searched, it then settled, step by step, into any lower minimum that it reaches with its charge kept, either over less than 0.2 eV or, if that minimum is no hop away, by a way no higher than its lowest hop. The film wasn't annealed about it. Only whole, neutral N₂ was searched. The first starts lay within about 3.5 Å of the chosen O, and were followed wherever they relaxed to. No dispersion correction was added, which would lower a molecule's energy in the film. Its turning and rattling are treated as harmonic vibrations, which is crude in a wide void. A formation energy counts from the free molecule at rest. The edges are from a 2×2×2 mesh through Γ. Electrons that spread over more than a quarter of the atoms are the band's, and give no value. Atoms' charges and spins, lengths and harmonic wavenumbers are r²SCAN's, the last with all but the defect's own atoms held. A free energy adds the ideal gases, those atoms' modes and an O₂'s spin states, less the chosen O's three modes for each O of the film that those atoms include or replace, and no other change in the film's vibrations or edges. To see whether the glass itself had relaxed, each of r²SCAN's forms was undone and relaxed, which can miss a gain. A form one hop away wasn't, and may include one. It's the end of a hop that was recorded, and others may end lower. In, Ga and Zn count as bonded to O, F or N within 2.65, 2.35 and 2.5 Å, and to Cl within 0.35 more. Two anions are bonded within 2.1 Å, or 2.3 with Cl. A metal's count of O leaves out an added O₂. Its bond to O is broken or made if it passes that length by 0.15 Å on both sides. Coordinates are in Å from the middle of the defect's anions, or from the O that has most of a lone hole, as are a form's distances to the chosen site and to other forms. The film's change leaves out any atom that is added or taken out, with its bonds.", "film's_making": "The film is modelled by 6 cubic, periodic and stoichiometric cells of 168 atoms, with no surface and no hydrogen of their own. A learned potential cooled each from a melt, at 10 K/ps from 1,900 to 700 K, at no pressure. 2 more of this film's cells were dropped for beginning to crystallise. r²SCAN relaxed the cells to zero pressure, though a cube keeps a shear stress of about 1 GPa, and aged them: it put a vacancy (neutral, and +2) or a proton at each O, or a hydride beside each metal atom, relaxed, undid that and relaxed again, and kept any form that was over 0.04 eV lower with no O–O or metal–metal bond. A wider search can still find lower ones. A sputtered or ALD film isn't made so, and its structure may differ.", "known_errors": "At 30 sites of ten such defects in three compositions, r²SCAN's search was repeated with up to twice the starts and other random shakes. Of their 55 forms, 51 kept their energy within 0.05 eV. The other four differed by 0.3 to 0.5 eV (20 to 35% of r²SCAN's mean gap), two each way, so a search can miss a lower form. In cells four times as large, relaxed again in r²SCAN at the lower cutoff and with no new search, 55 formation energies moved by 0.13 eV, and 39 levels by 0.12 (root mean squares; both about 9% of that gap). Those of charged added O, of two holes and of two trapped electrons moved by up to 0.5. At the same structures, 16 r²SCAN levels differed in VASP by 0.04 eV, and 47 formation energies by 0.08 (root mean squares; 3 and 6% of that gap).", "lab_check": "No energy or level of this defect in an amorphous film was compared with a measurement, so those and their trends with composition are unchecked.", "cell": {"atoms": "In40 Ga8 Zn24 O96", "side_Å": 12.96, "film's_density_g/cm³": 6.31}, "site": "cell 3, site 89, an O that was chosen beside its cell's widest void", "cell's_gap_eV": {"r²SCAN": 0.97, "HSE06": 2.04, "DD-PBE0": 2.78, "HISS": 2.94, "HSE06, relaxed": 2.08}, "charges": [{"charge": "0", "starting_structures": "27", "it_is": "an N₂ molecule", "bonds": ["N–N at 1.097 Å"], "its_anions": [{"atom": "N", "its_metals_(and_how_many_O_each_has)": "In at 2.63 Å (5 O)", "Bader_charge_e": -0.07}, {"atom": "N", "its_metals_(and_how_many_O_each_has)": "Zn at 2.14 Å (4 O)", "Bader_charge_e": -0.09}], "from_the_chosen_site_Å": 2.35, "film's_change": {"furthest_move": "O by 0.44 Å", "bonds_broken": "1 In–O"}, "atoms_within_3.5_Å_xyz": "N -0.13 0.37 -0.39; N 0.13 -0.37 0.39; O 2.00 0.94 -1.42; O -2.60 0.38 0.18; Zn 0.72 -2.03 1.60; O 1.84 -1.95 -0.29; O 0.94 0.62 2.62; In -1.83 0.50 2.16; Zn -2.58 -0.91 -1.15; O -1.04 2.42 1.41; Ga 0.73 1.01 -2.77; In -1.04 2.82 -0.63; O -1.30 -1.57 2.31; O -1.31 -2.29 -1.78; In 0.80 -2.42 -1.98; Ga 3.14 -0.53 -0.96; O 0.34 -0.71 -3.26; In 1.02 2.60 2.00; O -0.71 2.22 -2.58", "its_own_atoms'_wavenumbers_cm⁻¹": [2330, 356, 279, 241, 176, 134], "formation_energy_eV": {"r²SCAN": 1.74, "HSE06": 2.16, "DD-PBE0": 2.14, "HISS": 2.04, "HSE06, relaxed": 2.16}, "to_add_for_a_free_energy_eV": {"against": "1 bar of N₂", "100 °C": 0.63}}], "note_on_the_runs": "A run of rough relaxations has up to four, with the time of all and the steps of the longest.", "run_times": ["rough r²SCAN relaxations of a search, in our DFT code, 8 runs (168 to 170 atoms): 342 to 2,349 s each on 4 vCPUs (AMD EPYC, Intel Xeon).", "relaxations with a learned potential, and not DFT (170 atoms): 11 s on one shared H100.", "r²SCAN relaxation and single point, in our DFT code, 2 runs (168 to 170 atoms): 267 to 317 s each on 8 vCPUs (AMD EPYC, Intel Xeon).", "single points in HSE06, DD-PBE0, HISS, with the search for lower states, in our DFT code (170 atoms): 48 s on one H100.", "HSE06 relaxation and single point, in our DFT code (170 atoms): 24 s on one H100.", "r²SCAN force constants by finite differences, in our DFT code, 2 runs (168 to 170 atoms): 357 to 455 s each on 8 vCPUs (AMD EPYC, Intel Xeon).", "the molecule N₂ in each method, with its modes, in our DFT code (2 atoms): 208 s on 8 vCPUs (AMD EPYC 9755).", "rough r²SCAN relaxations of a search, in our DFT code (168 atoms): 79 s on 8 vCPUs (AMD EPYC).", "single points in HSE06, DD-PBE0, HISS, with the search for lower states, in our DFT code (168 atoms): 52 s on one H200.", "HSE06 relaxation and single point, in our DFT code (168 atoms): 21 s on one H200.", "single points in r²SCAN, HSE06, DD-PBE0, HISS, with the search for lower states, in our DFT code (168 atoms): 120 s on one H200.", "single points in HSE06, with the search for lower states, in our DFT code (168 atoms): 35 s on one H200."]}